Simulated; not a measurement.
{"material": "R-3m AgScO₂(01-12) on R-3m NaRhO₂(10-14)", "family": "junctions of semiconductors and insulators", "design": {"substrate": "NaRhO2", "film": "AgScO2", "fit": 1}, "method": "One abrupt interface between two stoichiometric slabs in vacuum, at 0 K, with the film strained to the substrate. Indices are on the axes of each space group's standard setting. Each crystal was relaxed beforehand in r²SCAN+rVV10 in VASP. The learned potential PET-MAD ranked its faces and endings, and with D3 chose the arrangement, and but for magnetic metals and some other magnets set the film's thinning and inner displacements and each slab's far face, which DFT holds as they are. r²SCAN+rVV10 in our DFT code (PAW, 480 eV, dipole correction) relaxed up to 6 Å on each side of the interface, and the same atoms of each slab alone, for up to three pairs of endings. The values are those of the pair with the highest work of separation less the cost of its two cuts, which is the potential's less what the bare slabs gain in DFT. Band edges are those of the unstrained bulk crystals in HSE06, plus any spin–orbit shift from r²SCAN in VASP, lined up by the atoms' potentials in each slab's middle, and followed to the interface along any field there.", "check_against_measurements": {"summary": "The valence offsets were compared with published measurements on 103 pairs, whatever face was measured, and the conduction offsets on 40, many of them derived from measured gaps. They were 0.91 and 0.93 eV off (root mean square). Half of the valence offsets were within 0.38 eV, but 19 missed by over 1 eV, and the worst by 3.9 eV. Sorted afterwards, those with a face that is said to be made neutral by a partly filled plane, or with a warning of a field, did no better than predicting no change, and those with a gap of over 6 eV were about 1.2 eV off. The work and the dipole are unchecked. About a fifth of the library was added after this comparison: most of its magnets, ordered alloys and semimetals, every crystal of over 24 atoms, and those with Pr, Nd or a noble gas.", "properties": {"valence offset": {"bar": "missed, with a mean error in a change of 0.92 eV, against a bar of 0.35 and 1.76 for predicting no change", "least_change_taken_as_resolved": "0.95 eV"}, "conduction offset": {"bar": "missed, with a mean error in a change of 0.70 eV, against a bar of 0.35 and 1.42 for predicting no change", "least_change_taken_as_resolved": "0.95 eV"}}}, "known_limit": "Our DFT code often warns that a k-mesh, which is shifted off Γ, lacks the crystal's symmetry. For 107 bulk crystals with that warning, the HSE06 gaps were within 0.1 eV of VASP's. Its effect on the slabs is untested.", "warnings": ["Nothing tests how far the two crystals would react in time, or whether this interface could be grown. Other faces, endings or oxygen contents can give very different values."], "substrate": {"formula": "NaRhO2", "space_group": "R-3m", "lattice_lengths_A": [3.111, 3.111, 15.156], "face": "(10-14)", "cells_in_the_ending": 1, "outer_planes_before_relaxing": "NaRhO₂, NaRhO₂ at 2.3 Å", "on_the_relaxed_bare_face": "each element's outermost atom lies at a depth of 0.0 Å for Na, 0.0 Å for O and 0.2 Å for Rh", "hse06_gap_eV": 3.25, "r2scan_rvv10_gap_without_spin_orbit_coupling_eV": 1.73, "spin_orbit_coupling_included": true, "bare_ionisation_energy_eV": 5.02, "bare_electron_affinity_eV": 1.78}, "film": {"formula": "AgScO2", "space_group": "R-3m", "lattice_lengths_A": [3.199, 3.199, 18.572], "face": "(01-12)", "cells_in_the_ending": 1, "outer_planes_before_relaxing": "O, AgSc at 0.6 Å, O at 1.2 Å, O at 2.7 Å", "on_the_relaxed_bare_face": "each element's outermost atom lies at a depth of 0.0 Å for O, 0.7 Å for Sc and 0.7 Å for Ag", "note": "The lattice lengths are the unstrained crystal's, and the bare levels the strained film's.", "hse06_gap_eV": 3.52, "r2scan_rvv10_gap_without_spin_orbit_coupling_eV": 2.52, "spin_orbit_coupling_included": true, "bare_ionisation_energy_eV": 6.35, "bare_electron_affinity_eV": 2.83}, "fit": "1 cell of AgScO₂(01-12) on 1 of NaRhO₂(10-14), with [2-1-10] along [1-210], in 19.3 Å² and 64 atoms; the film is strained by −2.8% and −4.0% in the plane and +3.5% along its normal", "values": {"valence_offset_eV": -0.73, "conduction_offset_eV": -0.46, "work_of_separation_J_per_m2": 2.08, "shortest_distance_across_A": 2.02, "interface_dipole_eV": 0.59, "alignment": "staggered (type II), with the lower conduction edge in AgScO₂ and the higher valence edge in NaRhO₂"}, "standard_errors": {}, "definitions": {"valence_offset_eV": "The film's valence edge less the substrate's.", "conduction_offset_eV": "The film's conduction edge less the substrate's.", "work_of_separation_J_per_m2": "The energy to part the interface into two relaxed slabs, with the film still strained.", "shortest_distance_across_A": "The shortest distance between an atom of the substrate and one of the film.", "interface_dipole_eV": "How far joining raises the film's levels against the substrate's, from where a common vacuum level puts them."}, "search": ["the learned potential PET-MAD, with D3's dispersion, relaxed 32 placings, and has a work of separation of 2.18 J/m² for this one", "NaRhO₂ ends, before relaxing and in one cell of its face, in NaRhO₂, NaRhO₂ at 2.3 Å", "AgScO₂ ends, before relaxing and in one cell of its face, in O, AgSc at 0.6 Å, O at 1.2 Å, O at 2.7 Å"], "other_endings": [], "bonding": "shortest distance across 2.02 Å (O–Rh, the film's atom first); contacts within 1.17 times their covalent radii and 0.7 Å of both atoms' shortest: O–Rh 5.2 per nm² at 2.02 Å, Sc–O 5.2 per nm² at 2.16 Å, Ag–Na 5.2 per nm² at 3.00 Å", "structure": {"cell_A": [[3.111, 0.0, 0.0], [0.0, 6.199, 0.0], [0.0, 0.0, 50.4]], "symbols": "O Na Rh O O Na Rh O O Na Rh O O Na Rh O O Na Rh O O Na Rh O O Na Rh O O Na Rh O O Na Rh O O Ag Sc O O Ag Sc O O Ag Sc O O Ag Sc O O Ag Sc O O Ag Sc O O Ag Sc O", "substrate_atoms": 36, "positions_from_the_learned_potential_A": [[1.55, 1.68, 6.61], [3.11, 6.12, 6.57], [3.1, 2.98, 6.74], [1.55, 4.36, 6.82], [3.11, 3.2, 8.72], [1.55, 1.43, 8.88], [1.55, 4.56, 8.88], [3.11, 5.9, 9.01], [1.55, 4.76, 10.96], [3.11, 3.03, 11.08], [3.11, 6.12, 11.07], [1.56, 1.29, 11.19], [0.0, 0.13, 13.12], [1.56, 4.59, 13.25], [1.56, 1.49, 13.25], [0.0, 2.85, 13.39], [1.56, 1.7, 15.31], [0.0, 6.15, 15.45], [0.0, 3.05, 15.45], [1.56, 4.41, 15.58], [3.11, 3.26, 17.51], [1.56, 1.52, 17.64], [1.56, 4.62, 17.64], [0.0, 5.97, 17.78], [1.56, 4.8, 19.71], [0.0, 3.07, 19.83], [0.0, 6.16, 19.83], [1.56, 1.33, 19.93], [0.0, 0.16, 21.89], [1.56, 4.62, 22.07], [1.56, 1.53, 21.99], [0.0, 2.91, 22.15], [1.56, 1.66, 24.01], [0.0, 6.13, 24.24], [0.0, 2.97, 24.22], [1.56, 4.38, 24.54], [0.0, 2.82, 43.83], [0.0, 4.74, 43.09], [1.56, 1.84, 43.07], [0.0, 0.5, 42.47], [1.56, 2.24, 41.08], [1.56, 4.15, 40.36], [0.0, 1.02, 40.43], [1.56, 6.07, 39.69], [0.0, 1.66, 38.36], [0.0, 3.56, 37.69], [1.56, 0.46, 37.69], [0.0, 5.47, 37.02], [1.56, 0.9, 35.61], [1.56, 2.8, 34.94], [0.0, 5.9, 34.94], [1.56, 4.71, 34.28], [0.0, 0.14, 32.86], [0.0, 2.04, 32.19], [1.56, 5.14, 32.2], [0.0, 3.95, 31.53], [1.56, 5.73, 30.18], [1.56, 1.48, 29.56], [0.0, 4.53, 29.48], [1.56, 3.37, 28.75], [0.0, 5.16, 27.44], [0.01, 0.94, 27.06], [1.56, 4.02, 26.69], [0.0, 2.78, 26.23]], "relaxed_positions_A": [[1.55, 1.68, 6.61], [3.11, 6.12, 6.57], [3.1, 2.98, 6.74], [1.55, 4.36, 6.82], [3.11, 3.2, 8.72], [1.55, 1.43, 8.88], [1.55, 4.56, 8.88], [3.11, 5.9, 9.01], [1.55, 4.76, 10.96], [3.11, 3.03, 11.08], [3.11, 6.12, 11.07], [1.56, 1.29, 11.19], [0.0, 0.13, 13.12], [1.56, 4.59, 13.25], [1.56, 1.49, 13.25], [0.0, 2.85, 13.39], [1.56, 1.7, 15.31], [0.0, 6.15, 15.45], [0.0, 3.05, 15.45], [1.56, 4.41, 15.58], [3.11, 3.26, 17.51], [1.56, 1.52, 17.64], [1.56, 4.62, 17.64], [0.0, 5.97, 17.78], [1.56, 4.82, 19.7], [0.0, 3.08, 19.84], [0.0, 6.17, 19.83], [1.56, 1.33, 19.96], [0.0, 0.18, 21.9], [1.56, 4.62, 22.08], [1.56, 1.53, 22.02], [0.0, 2.91, 22.19], [1.56, 1.67, 24.05], [0.0, 6.13, 24.25], [0.0, 2.98, 24.27], [1.56, 4.38, 24.57], [0.0, 2.77, 43.87], [0.0, 4.68, 43.13], [1.56, 1.78, 43.11], [0.0, 0.44, 42.51], [1.56, 2.19, 41.12], [1.56, 4.09, 40.4], [0.0, 0.96, 40.47], [1.56, 6.02, 39.73], [0.0, 1.6, 38.4], [0.0, 3.51, 37.73], [1.56, 0.41, 37.73], [0.0, 5.41, 37.06], [1.56, 0.84, 35.65], [1.56, 2.75, 34.98], [0.0, 5.85, 34.98], [1.56, 4.65, 34.31], [0.0, 0.08, 32.9], [0.0, 1.99, 32.23], [1.56, 5.09, 32.24], [0.0, 3.89, 31.57], [1.56, 5.69, 30.22], [1.56, 1.45, 29.58], [0.0, 4.49, 29.51], [1.56, 3.34, 28.77], [0.0, 5.16, 27.49], [0.0, 0.93, 27.08], [1.56, 4.02, 26.7], [0.0, 2.78, 26.28]], "largest_force_eV_per_A": 0.038}, "notes_on_the_results": {"warnings": ["In the slab of AgScO₂, the elements' potentials have shifted from the bulk's by amounts that differ by 0.35 eV, and their mean places its edges."]}, "run_times": ["structure search with the learned potential PET-MAD and D3 (64 atoms): 195 s on 16 vCPUs (Intel Xeon).", "r²SCAN+rVV10 potentials and edges of a bulk crystal in our DFT code, 2 runs (4 atoms): 4 to 5 s each on 16 vCPUs (AMD EPYC).", "HSE06 band edges of a bulk crystal in our DFT code, 2 runs (4 atoms): 7 to 9 s each on 16 vCPUs (AMD EPYC).", "r²SCAN+rVV10 relaxation of a slab in our DFT code, 3 runs (28 to 64 atoms): 27 to 214 s each on 16 vCPUs (AMD EPYC).", "r²SCAN+rVV10 single point of a slab in our DFT code, 3 runs (28 to 64 atoms): 14 to 113 s each on 16 vCPUs (AMD EPYC, Intel Xeon)."]}